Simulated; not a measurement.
{"property": "how strain changes a point defect's energies", "host": "rutile SnO2", "formula": "SnO2", "defect": "F on a site of O paired with In on a site of Sn", "symbol": "F_O–In_Sn", "method": "Plane-wave PAW DFT, in a supercell of 120 sites with one k-point away from Γ, Gaussian smearing of 0.01 eV and no symmetry, at 0 K and without vibrations, dispersion or spin–orbit coupling. Each charge starts from its own lowest site, structure and spin, which a search of many sites, rebonded shapes and random moves had found in r²SCAN and HSE06, without strain and with an older build. HSE06 relaxed the atoms to 0.005 eV/Å without strain, and to 0.01 at each strain of the series. DD-r²SCAN, r²SCAN and HSEsol each moved the atoms again, without strain. Each method has its own lattice and elastic constants, and its cutoff's middle is 510 eV in HSE06, 570 eV in DD-r²SCAN, 570 eV in r²SCAN and 570 eV in HSEsol. DD-r²SCAN is a dielectric-dependent global hybrid on r²SCAN, whose 24.3% of exact exchange is the inverse of r²SCAN's optical permittivity. G₀W₀ gives only the slope of the host's gap, on r²SCAN's orbitals and lattice and among 4×4×4 k-points, and warned that its gap or screening isn't converged. Each relaxed cell was searched for lower electronic states, with an open shell's net spin held. A strained one starts from the unstrained structure and magnetic order, so another form may come lower under strain. Dipoles come from the stress less the perfect supercell's, averaged over the defect's own symmetry. Charged formation energies have Kumagai and Oba's correction, with r²SCAN's static permittivity and its slope in the strain. Their dipoles take the band edge's own slope, in place of the program's estimated offset.", "known_error": "Against measurements, and as a share of their mean size, HSE06 missed the volumes of 12 dopants in Si, Ge, GaAs and diamond by 20% on average, the pressure shifts of 16 levels in Si, Ge, GaAs and InP by 19%, and the traceless dipoles of 6 defects in Si and diamond by 26%, with every clear sign right. Most of those levels' shifts are largely the band's own. No other host was checked, and so no oxide or nitride.", "definitions": "Strain and stress are positive in tension. The conventional cell's a lies along x and its b in the plane of x and y, and tensors are listed as xx, yy, zz, yz, xz and xy. The elastic dipole is minus the formation energy's slope in the strain, with the atoms' chemical potentials fixed. The relaxation volume is that energy's slope in the pressure, where 1 Å³ is 6.24 meV/GPa. It's the crystal's change of volume at a fixed number of sites. An atom's listed neighbours are only its nearest, and may leave out bonds that are over about a tenth longer. A charged defect's values depend on where its electrons go, and have the Fermi level tied to the valence band's top unless they name the conduction band. Where a strain splits either edge, dipoles and slopes take its mean, while the series takes the highest valence state and the lowest conduction one. Under biaxial strain the crystal is a film on the named plane with a free face, and under uniaxial stress a bar along the named direction with free sides, both by linear elasticity. The values hold only for the printed form and its copies under the host's symmetry. Any form on an unlike site or along an unlike bond wasn't strained, though it can lie close in energy and have slopes of the other sign.", "notes": ["All the methods share a supercell and k-point that needn't have the host's symmetry. Where an unpaired electron has nearly equal orbitals to choose from, that can pick one or turn the dipole.", "r²SCAN has no value for the charge +1, since a carrier spread over the supercell."], "host_crystal": {"space_group": "P4_2/mnm", "a_b_c_Å": {"HSE06": [4.755, 4.755, 3.188], "DD-r²SCAN": [4.721, 4.721, 3.172], "r²SCAN": [4.76, 4.76, 3.201], "HSEsol": [4.718, 4.718, 3.172]}, "volume_per_atom_Å3": {"HSE06": 12.01, "DD-r²SCAN": 11.78, "r²SCAN": 12.08, "HSEsol": 11.77}, "bulk_modulus_GPa": {"HSE06": 206, "DD-r²SCAN": 227, "r²SCAN": 203, "HSEsol": 220}, "elastic_constants_in_HSE06_GPa": {"C11": 259, "C12": 173, "C13": 155, "C33": 454, "C44": 101, "C66": 206}, "band_gap_eV": {"HSE06": 2.94, "DD-r²SCAN": 4.32, "r²SCAN": 1.78, "HSEsol": 3.08}, "gap_under_pressure_meV_per_GPa": {"HSE06": 55.0, "DD-r²SCAN": 53.7, "r²SCAN": 53.5, "HSEsol": 53.4, "G₀W₀": 69.0}, "dipole_to_add_per_unit_charge_for_the_conduction_band_in_HSE06_eV": [10.5, 10.5, 15.2, 0.0, 0.0, 0.0]}, "states": [{"charge": 1, "net_spin_μB": 1, "structure_in_HSE06": {"point_group_within_0.04_Å": "m", "in_words": "One In has 4 O at 2.05 to 2.09 Å, 1 O at 2.28 Å and 1 F at 2.31 Å, and lies 0.26 Å from a site of Sn, which in the perfect crystal has 6 neighbours at a mean 2.06 Å. One F has 2 Sn at 2.16 Å and 1 In at 2.31 Å, and lies on a site of O, which in the perfect crystal has 3 neighbours at a mean 2.06 Å. The largest moments, in μB, are 0.84 on O.", "nearest_atoms_Å": ["In 0.56 0.56 0.84", "F -0.56 -0.56 -0.84", "O 1.36 1.36 2.56", "O 1.34 1.35 -0.89", "O -1.12 1.80 0.83", "O 1.82 -1.10 0.83", "Sn 0.46 0.46 -2.44", "Sn -2.09 -2.09 -0.77", "O -0.56 -0.56 2.47"]}, "Bader_charges_and_volumes_in_HSE06": "In +2.05 e and 11.3 Å³; F -0.80 e and 12.2 Å³; the perfect host's O -1.32 e and 13.1 Å³; the perfect host's Sn +2.64 e and 9.8 Å³", "elastic_dipole_eV": {"HSE06": [7.0, 7.0, 9.5, 0.1, 0.1, 8.9], "DD-r²SCAN": [7.3, 7.3, 9.9, 0.1, 0.1, 9.3], "HSEsol": [6.7, 6.7, 9.2, 0.1, 0.1, 8.6]}, "relaxation_volume_Å3": {"HSE06": 5.8, "DD-r²SCAN": 5.5, "HSEsol": 5.2}, "relaxation_volume_with_the_Fermi_level_at_the_conduction_band_Å3": {"HSE06": 14.6, "DD-r²SCAN": 14.1, "HSEsol": 13.8}, "slopes_of_the_formation_energy": {"meV_per_%_of_biaxial_strain": {"(0 0 1)": {"HSE06": -75, "DD-r²SCAN": -78, "HSEsol": -69}}, "meV_per_%_of_strain_under_uniaxial_stress": {"[1 0 0]": {"HSE06": -16, "DD-r²SCAN": -15, "HSEsol": -14}}}}, {"charge": 0, "net_spin_μB": 0, "structure_in_HSE06": {"point_group_within_0.1_Å": "m", "in_words": "One In has 5 O at 2.08 to 2.13 Å and 1 F at 2.29 Å, and lies on a site of Sn, which in the perfect crystal has 6 neighbours at a mean 2.06 Å. One F has 2 Sn at 2.15 Å and 1 In at 2.29 Å, and lies on a site of O, which in the perfect crystal has 3 neighbours at a mean 2.06 Å.", "nearest_atoms_Å": ["In 0.52 0.52 0.88", "F -0.52 -0.52 -0.88", "O 1.41 1.41 2.53", "O 1.36 1.37 -0.85", "O -1.07 1.91 0.80", "O 1.91 -1.06 0.80", "O -0.49 -0.49 2.46", "Sn -2.04 -2.04 -0.78", "Sn 0.52 0.52 -2.45"]}, "Bader_charges_and_volumes_in_HSE06": "In +2.06 e and 11.2 Å³; F -0.80 e and 12.1 Å³", "elastic_dipole_eV": {"HSE06": [5.7, 5.7, 7.3, -0.2, -0.2, 3.2], "DD-r²SCAN": [5.9, 5.9, 7.6, -0.3, -0.3, 3.2], "r²SCAN": [5.3, 5.3, 6.8, -0.3, -0.3, 3.0], "HSEsol": [5.6, 5.6, 7.2, -0.2, -0.2, 3.2]}, "relaxation_volume_Å3": {"HSE06": 4.7, "DD-r²SCAN": 4.4, "r²SCAN": 4.4, "HSEsol": 4.3}, "slopes_of_the_formation_energy": {"meV_per_%_of_biaxial_strain": {"(0 0 1)": {"HSE06": -64, "DD-r²SCAN": -66, "r²SCAN": -59, "HSEsol": -62}}, "meV_per_%_of_strain_under_uniaxial_stress": {"[1 0 0]": {"HSE06": -13, "DD-r²SCAN": -13, "r²SCAN": -12, "HSEsol": -12}}}}], "levels": [{"transition": "(+1/0)", "above_the_valence_band_eV": {"HSE06": 0.25, "DD-r²SCAN": 0.87, "HSEsol": 0.16}, "growth_of_its_distance_from_the_valence_band_meV_per_GPa": {"HSE06": -7, "DD-r²SCAN": -7, "HSEsol": -6}, "growth_of_its_distance_from_the_conduction_band_meV_per_GPa": {"HSE06": 62, "DD-r²SCAN": 61, "HSEsol": 59}}], "agreement_of_the_methods": "Each of the defect's volumes and slopes has 3 to 4 methods. Of the 9 that aren't close to zero, they agree on every sign, and their range is a median 10% of the largest size. They agree on the order of the charges' volumes.", "series_in_HSE06": {"hydrostatic_pressure": {"volume_change_%": [-1.5, 0.0, 1.5], "pressure_GPa": [3.22, 0.0, -2.96], "band_gap_eV": [3.117, 2.944, 2.778], "charge_+1": {"change_in_formation_energy_meV": [110, 0, -111], "the_same_at_the_conduction_band_meV": [283, 0, -278], "mean_distance_from_In_to_its_5_nearest_O_Å": [2.104, 2.115, 2.125], "mean_distance_from_F_to_its_2_nearest_Sn_Å": [2.147, 2.161, 2.175]}, "charge_0": {"change_in_formation_energy_meV": [90, 0, -90], "mean_distance_from_In_to_its_5_nearest_O_Å": [2.095, 2.106, 2.117], "mean_distance_from_F_to_its_2_nearest_Sn_Å": [2.138, 2.151, 2.165]}, "(+1/0)_above_the_valence_band_eV": [0.23, 0.25, 0.271]}, "biaxial_strain_on_(0 0 1)": {"strain_%": [-2.0, -1.0, 0.0, 1.0, 2.0], "stress_GPa": [-6.99, -3.38, 0.0, 3.14, 6.02], "volume_change_per_unit_strain": 1.32, "band_gap_eV": [3.184, 3.058, 2.944, 2.844, 2.76], "rise_of_the_valence_top_beyond_its_mean_slope_meV": [-8, -2, 0, -2, -9], "charge_+1": {"change_in_formation_energy_meV": [139, 73, 0, -78, -161], "the_same_at_the_conduction_band_meV": [379, 186, 0, -178, -345], "mean_distance_from_In_to_its_5_nearest_O_Å": [2.098, 2.107, 2.115, 2.123, 2.131], "mean_distance_from_F_to_its_2_nearest_Sn_Å": [2.132, 2.146, 2.161, 2.177, 2.196]}, "charge_0": {"change_in_formation_energy_meV": [125, 63, 0, -65, -131], "mean_distance_from_In_to_its_5_nearest_O_Å": [2.089, 2.097, 2.106, 2.115, 2.124], "mean_distance_from_F_to_its_2_nearest_Sn_Å": [2.124, 2.137, 2.151, 2.167, 2.183]}, "(+1/0)_above_the_valence_band_eV": [0.235, 0.241, 0.25, 0.263, 0.279]}, "uniaxial_stress_along_[1 0 0]": {"strain_%": [-1.0, 0.0, 1.0], "stress_GPa": [-1.34, 0.0, 1.36], "volume_change_per_unit_strain": 0.27, "band_gap_eV": [2.968, 2.944, 2.923], "charge_+1": {"change_in_formation_energy_meV": [12, 0, -21], "the_same_at_the_conduction_band_meV": [36, 0, -42], "mean_distance_from_In_to_its_5_nearest_O_Å": [2.113, 2.115, 2.116], "mean_distance_from_F_to_its_2_nearest_Sn_Å": [2.157, 2.161, 2.164]}, "charge_0": {"change_in_formation_energy_meV": [13, 0, -15], "mean_distance_from_In_to_its_5_nearest_O_Å": [2.104, 2.106, 2.108], "mean_distance_from_F_to_its_2_nearest_Sn_Å": [2.148, 2.151, 2.155]}, "(+1/0)_above_the_valence_band_eV": [0.25, 0.25, 0.256]}}, "run_times": ["HSE06 relaxation and search for lower states of the perfect supercell, in the DFT code (120 atoms): 27 s on one H200.", "HSE06 relaxation and search for lower states, in the DFT code, 2 runs (120 atoms): 26 to 28 s each on one H100.", "HSE06 relaxations and searches for lower states under strain of the perfect supercell, in the DFT code, 2 runs (120 atoms): 42 to 43 s each on one H200.", "HSE06 relaxations and searches for lower states under strain of the perfect supercell, in the DFT code (120 atoms): 67 s on one H100.", "HSE06 relaxations and searches for lower states under strain, in the DFT code, 2 runs (120 atoms): 152 to 173 s each on one H100.", "DD-r²SCAN relaxation and search for lower states of the perfect supercell, in the DFT code (120 atoms): 31 s on one H200.", "DD-r²SCAN relaxation and search for lower states, in the DFT code, 2 runs (120 atoms): 31 to 42 s each on one H100.", "r²SCAN relaxation and search for lower states of the perfect supercell, in the DFT code (120 atoms): 69 s on 8 vCPUs (AMD EPYC).", "r²SCAN relaxation and search for lower states, in the DFT code, 2 runs (120 atoms): 107 to 255 s each on 8 vCPUs (AMD EPYC 9755).", "HSEsol relaxation and search for lower states of the perfect supercell, in the DFT code (120 atoms): 30 s on one H200.", "HSEsol relaxation and search for lower states, in the DFT code, 2 runs (120 atoms): 35 to 37 s each on one H100."]}